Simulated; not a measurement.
{"formula": "Ba6Ga5O", "space_group": "R-3c", "property": "a calculation that gave no result", "of": {"calculation": "the vibrations' shifts with pressure"}, "method": {"name": "the vibrations' shifts with pressure, for the crystal as relaxed in r²SCAN", "program": "dft"}, "caution": "The crystal's structure or ground state is in some doubt; see the notes after the results.", "structure": {"cell": {"a": 7.883, "c": 41.599}, "sites": [["Ba", "36f", 0.0068, 0.4371, 0.2035], ["Ga", "12c", 0, 0, 0.1969], ["Ga", "18e", 0.7999, 0, 0.25], ["O", "6b", 0, 0, 0]], "relaxed_in": "r²SCAN", "starting_structure": "a guess, made by putting other elements into another crystal's structure, and relaxing or resizing it with learned potentials"}, "ground_state": {"method": "r²SCAN", "program": "dft", "energy_above_hull_meV_per_atom": 0, "magnetic_order": "ferromagnetic", "kind_of_order_is_decided_in_this_method": false}, "notes_on_the_results": {"notes": ["It was stopped before it finished.", "The remaining notes are on the crystal's structure and ground state.", "The magnetic order is undecided, since the lowest states are too close to rank with confidence. DFT often gives a metal weak moments that the real one lacks, so this one's may not be real."]}, "run_times": {"this_calculation": ["r²SCAN relaxation in a fixed cell, 5 runs (24 atoms, 196 k-points, spin-polarised): from 73 s (2 steps) to 2.4 min (3 steps) on 16 vCPUs (AMD EPYC), summing to 9.1 min.", "r²SCAN finite-difference Γ-point phonons with their ground state, 2 runs (24 atoms, 196 k-points, spin-polarised): 2.5 to 5.3 h each on 16 vCPUs.", "r²SCAN finite-difference Γ-point phonons with their ground state, unfinished (24 atoms, 196 k-points, spin-polarised): 6.4 h on 16 vCPUs (Intel Xeon).", "Together these used 231 vCPU-hours."]}}